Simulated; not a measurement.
{"series": "Adsorption of aldehydes and ketones on Ru(0001), with a quarter layer of O in hcp hollows (2×2)", "what_changes": "the groups on the carbonyl", "about": "These values are gathered from the members' own records, and the series may have further members that aren't given here. A pair of members is compared in the methods that have both. The methods disagree on it if two put it in opposite orders, each by more than any stated margin, and it's otherwise too close to tell if one is within that margin. Signs are counted likewise. A percentage is null where the mean size is within the margin. Agreement between methods doesn't show that they're right.", "quantities": [{"quantity": "adsorption energy, in eV", "methods_and_checks": ["Plane-wave PAW DFT, with one adsorbate in a periodic slab's cell. A learned potential proposed the poses, r²SCAN+rVV10 relaxed the best, and the other functionals took its lowest structure, which they relaxed again on metals and left as it was elsewhere, so another form may be lower in them. Each value is for the lowest structure found in which the adsorbate stays whole, counted from the clean slab and the free adsorbate, and is negative for binding. A member that reacted in every start, or in effect in its lowest structure, is missing. Reactions weren't searched for and no barrier was calculated, so a member with no remark on a lower product may be only metastable too. Members can also differ in their cell, as each one's coverage shows, and unlike surfaces in their slab's thickness and in how fully they're ended."], "members": [{"member": "HCHO", "note": "1.0 per nm²; C bonded to the surface's Ru at 2.13 Å; its class is unchecked against measurements", "r²SCAN+rVV10": -1.39, "rev-vdW-DF2": -1.21, "vdW-DF2": -0.55, "RPBE": -0.35}, {"member": "MeCHO", "note": "1.0 per nm²; O bonded to the surface's Ru at 2.13 Å; its class is unchecked against measurements", "r²SCAN+rVV10": -1.21, "rev-vdW-DF2": -1.04, "vdW-DF2": -0.83}, {"member": "acetone", "note": "1.0 per nm²; O bonded to the surface's Ru at 2.11 Å; its class is unchecked against measurements", "r²SCAN+rVV10": -1.26, "rev-vdW-DF2": -1.08, "vdW-DF2": -0.87}, {"member": "butanal", "note": "1.0 per nm²; C bonded to the surface's Ru at 2.14 Å; its class is unchecked against measurements", "r²SCAN+rVV10": -1.43, "rev-vdW-DF2": -1.17, "vdW-DF2": -0.37}, {"member": "benzaldehyde", "note": "1.0 per nm²; O bonded to the surface's Ru at 2.03 Å, with 2 Ru–O bonds of the slab opened; its class is unchecked against measurements", "r²SCAN+rVV10": -1.89, "rev-vdW-DF2": -1.62, "vdW-DF2": 0.59}], "agreement": {"margin": 0.05, "all methods": {"on_each_member's_sign": {"agree": 4, "disagree": 1}, "on_each_pair's_order": {"agree": 0, "disagree": 8, "too_close_to_tell": 2}}, "rev-vdW-DF2 against r²SCAN+rVV10": {"on_each_member's_sign": {"agree": 5, "disagree": 0}, "on_each_pair's_order": {"agree": 8, "disagree": 0, "too_close_to_tell": 2}, "mean_difference": 0.212, "mean_absolute_difference_as_percent_of_the_mean_size": 14.8, "mean_absolute_difference_in_changes_between_members_as_percent_of_their_mean_size": 18.3}, "vdW-DF2 against r²SCAN+rVV10": {"on_each_member's_sign": {"agree": 4, "disagree": 1}, "on_each_pair's_order": {"agree": 0, "disagree": 8, "too_close_to_tell": 2}, "mean_difference": 1.03, "mean_absolute_difference_as_percent_of_the_mean_size": 71.7, "mean_absolute_difference_in_changes_between_members_as_percent_of_their_mean_size": 318.3}}}]}